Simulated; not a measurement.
{"series": "The size of Ti on a site of B in crystals with a gap, at the charge -1", "what_changes": "the host", "about": "These values are gathered from the members' own records, and the series may have further members that aren't given here. A pair of members is compared in the methods that have both. The methods disagree on it if two put it in opposite orders, each by more than any stated margin, and it's otherwise too close to tell if one is within that margin. Signs are counted likewise. A percentage is null where the mean size is within the margin. Agreement between methods doesn't show that they're right.", "quantities": [{"quantity": "the relaxation volume with the Fermi level tied to the valence band's edge, in Å³", "methods_and_checks": ["Plane-wave PAW DFT, from supercells' stresses, with each method on its own lattice. Against measurements, and as a share of their mean size, HSE06 missed the volumes of 12 dopants in Si, Ge, GaAs and diamond by 20% on average, the pressure shifts of 16 levels in Si, Ge, GaAs and InP by 19%, and the traceless dipoles of 6 defects in Si and diamond by 26%, with every clear sign right. Most of those levels' shifts are largely the band's own. No other host was checked, and so no oxide or nitride."], "members": [{"member": "zinc-blende BAs", "HSE06": 20.7, "DD-r²SCAN": 20.8, "r²SCAN": 20.5}, {"member": "zinc-blende BN", "HSE06": 13.3, "DD-r²SCAN": 13.4, "r²SCAN": 13.4}], "agreement": {"margin": 0.7, "all methods": {"on_each_member's_sign": {"agree": 2, "disagree": 0}, "on_each_pair's_order": {"agree": 1, "disagree": 0}}, "DD-r²SCAN against HSE06": {"on_each_member's_sign": {"agree": 2, "disagree": 0}, "on_each_pair's_order": {"agree": 1, "disagree": 0}, "mean_difference": 0.1, "mean_absolute_difference_as_percent_of_the_mean_size": 0.6, "mean_absolute_difference_in_changes_between_members_as_percent_of_their_mean_size": 0.0}, "r²SCAN against HSE06": {"on_each_member's_sign": {"agree": 2, "disagree": 0}, "on_each_pair's_order": {"agree": 1, "disagree": 0}, "mean_difference": -0.05, "mean_absolute_difference_as_percent_of_the_mean_size": 0.9, "mean_absolute_difference_in_changes_between_members_as_percent_of_their_mean_size": 4.1}}}]}